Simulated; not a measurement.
{"title": "Diffusion of Mg through TiB₂, as an interstitial", "series": ["Guests in TiB₂, between the sites", "Mg in conducting borides, oxides and phosphides, between the sites"], "method": "Plane-wave PAW DFT in our DFT code, in a neutral periodic cell of the ideal crystal, of fixed size, at 0 K, with no zero-point energy or spin–orbit coupling. The learned potential PET-OMat-S 1.0 proposed starting structures, and gives none of the values. r²SCAN relaxed them with quicker settings: a 2×2×2 k-mesh, a smearing of 0.2 eV, coarser grids, larger cores for a host's late metals, and plane waves that fade out around 390 eV. r²SCAN's energies are single points at those structures, on a 6×6×5 mesh (interpolated from a coarser one) with that cutoff at 390 eV and a search for lower electronic and magnetic states, and are extrapolated from a smearing of 0.1 eV to none. PBEsol, RPBE and optB86b-vdW gave single points on the coarse mesh, with spin only where r²SCAN has moments and with those structures stretched to each one's own lattice, and take r²SCAN's correction for the mesh.", "search": "The potential found 13 forms and tried 41 paths between them. r²SCAN then made 17 relaxations, screened the saddles that could matter by single points, and made 5 climbing-image elastic bands, from bent starts. No saddle's vibrations were calculated. The search lets the guest push out a host atom that stays near, but adds no other defect to the ideal crystal. This is diffusion through the perfect lattice, while in a real film grain boundaries are often much faster.", "definitions": "The migration barrier is the highest saddle of the lowest path found on which the guest can travel without end, over the defect's lowest form. The highest saddle over the guest's own element is the solution energy plus the barrier. The guest comes from hexagonal close-packed Mg. A relaxation volume is by how much the defect would swell the crystal at a fixed shape (which the bulk modulus also assumes), and directions are on the conventional cell's three axes.", "known_errors": "Interstitials' barriers in compounds haven't been checked against measurements. In tests, a final mesh 1.6 times as dense moved 9 barriers by 0.01 eV on average (0.4% of their size, and 0.03 eV at most), and 21 vacancies' formation energies by 0.03 eV on average (1.4% of their size, and 0.13 eV at most). Cells of twice the size moved 14 barriers by 0.09 eV on average (3.0% of their size, and 0.39 eV at most), and 12 vacancies' formation energies by 0.07 eV on average (2.3% of their size, and 0.29 eV at most). VASP in our DFT code's place moved 7 barriers by 0.01 eV on average (0.3% of their size, and 0.02 eV at most), and 4 vacancies' formation energies by 0.01 eV on average (0.3% of their size, and 0.02 eV at most). The search can miss a lower path or form. Of 53 routes that a test searched again, twice as hard and with other potentials, 4 ended with a saddle or a resting form over 0.1 eV lower, and 2 with one that much higher, by up to 23% of the barrier. ", "host": {"name": "TiB₂", "structure": "AlB₂ type", "space_group": "P6/mmm (191)", "r²SCAN lattice constants, Å": [3.025, 3.025, 3.222], "r²SCAN bulk modulus, GPa": 263, "supercell": "192 sites, at least 12.1 Å from their images", "formation energy, eV per atom": {"r²SCAN": -1.12, "PBEsol": -1.13, "RPBE": -1.04, "optB86b-vdW": -1.1}, "r²SCAN mean Bader charges, e": {"Ti": 1.54, "B": -0.77}, "r²SCAN chemical potentials, in eV from the pure elements'": {"Ti-rich": {"Ti": 0.0, "B": -1.68}, "B-rich": {"Ti": -3.36, "B": 0.0}}}, "values": {"migration barrier, eV": {"r²SCAN": 0.62, "PBEsol": 0.62, "RPBE": 0.72, "optB86b-vdW": 0.58}, "solution energy, eV": {"r²SCAN": 11.94, "PBEsol": 11.77, "RPBE": 11.5, "optB86b-vdW": 11.54}, "highest saddle over the guest's own element, eV": {"r²SCAN": 12.56, "PBEsol": 12.39, "RPBE": 12.22, "optB86b-vdW": 12.12}, "directions": "That barrier is for travel within the (0 0 1) plane or any equivalent.", "migration barrier in all three dimensions, eV": {"r²SCAN": 1.53, "PBEsol": 1.36, "RPBE": 1.49, "optB86b-vdW": 1.4}, "with the guest never resting on a host atom's site": {"lowest such form over the lowest of all, eV": {"r²SCAN": 0.13, "PBEsol": 0.12, "RPBE": 0.27, "optB86b-vdW": 0.11}, "migration barrier from that form, eV": {"r²SCAN": 0.49, "PBEsol": 0.51, "RPBE": 0.45, "optB86b-vdW": 0.47}}, "agreement": "r²SCAN, PBEsol, RPBE and optB86b-vdW put the migration barrier from 0.58 to 0.72 eV, a spread of 23% of r²SCAN's value."}, "rates": {"about": "Each is log₁₀ of a rate in s⁻¹, as ν exp(−E/kT) with that functional's energy. ν is 5.6 THz, the frequency in a sine-shaped well of the limiting hop's r²SCAN height, length and mass. That leaves out the entropy and the number of equivalent hops, which can add two or more decades, and an error of 0.1 eV is 0.75 decades at 400 °C.", "one interstitial's passages over the highest saddle": {"100 °C": {"r²SCAN": 4.4, "PBEsol": 4.3, "RPBE": 3.0, "optB86b-vdW": 4.9}, "400 °C": {"r²SCAN": 8.1, "PBEsol": 8.1, "RPBE": 7.4, "optB86b-vdW": 8.4}, "800 °C": {"r²SCAN": 9.8, "PBEsol": 9.8, "RPBE": 9.4, "optB86b-vdW": 10.0}}}, "the lowest form, in r²SCAN": {"form": "The guest is on a site of B, 0.02 Å from its centre. An atom of B (2.1 Å from the guest) lies off the sites, 1.68 Å from an atom of B.", "guest's nearest atoms' distances, Å": {"B": [1.98, 1.99, 1.99, 2.1], "Ti": [2.45, 2.46, 2.49, 2.49]}, "guest's Bader charge, e": 1.49, "guest's Bader volume, Å³": 4.1, "guest's moment, μB": 0.0, "relaxation volume, Å³": 22.1, "atoms around the guest (x y z from it, Å)": "B -1.72 -0.99 -0.09; B -0.04 1.99 0.01; B 1.70 -1.03 0.01; B -1.09 -0.63 -1.69; Ti 1.56 0.90 1.66; Ti 1.57 0.90 -1.66; Ti -1.61 0.92 1.66; Ti -0.01 -1.85 1.66; Ti -1.72 1.18 -1.63; Ti 0.16 -2.08 -1.63; B 3.05 -0.02 0.00; B 1.51 2.65 0.00; B -0.06 -0.03 -3.10; B -3.11 0.02 0.03; B -1.54 -2.70 0.03; B -1.57 2.69 0.05; B 1.55 -2.70 0.05; B -0.02 -0.01 3.18; B 3.01 1.74 0.00"}, "the highest saddle, in r²SCAN": {"on a hop in which": "the guest moves 1.73 Å", "guest's nearest atoms' distances, Å": {"Ti": [2.03, 2.03, 2.63, 2.63], "B": [2.05, 2.05, 2.05, 2.05]}, "guest's Bader charge, e": 1.48, "guest's Bader volume, Å³": 4.1, "guest's moment, μB": 0.0, "relaxation volume, Å³": 18.5, "atoms around the guest (x y z from it, Å)": "Ti -1.02 1.76 0.00; Ti 1.02 -1.76 0.00; B 0.79 0.45 1.84; B -0.79 -0.45 1.84; B 0.79 0.45 -1.84; B -0.79 -0.45 -1.84; Ti -2.28 -1.31 0.00; Ti 2.28 1.31 0.00; B -0.73 -2.20 1.63; B 0.73 2.20 1.63; B 2.27 -0.47 1.63; B -2.27 0.47 1.63; B 0.73 2.20 -1.63; B -0.73 -2.20 -1.63; B -2.27 0.47 -1.63; B 2.27 -0.47 -1.63"}, "path": {"about": "Energies here are r²SCAN's with the quicker settings, over form A, which is the lowest with the final ones. These hops can be repeated without end, and each round advances the guest by 1.51 Å along [1 1 0] on average.", "forms": {"A": {"energy, eV": 0.0, "form": "The guest is on a site of B, 0.02 Å from its centre. An atom of B (2.1 Å from the guest) lies off the sites, 1.68 Å from an atom of B."}, "B": {"energy, eV": 0.13, "form": "The guest lies off the sites, 1.61 Å from the nearest."}}, "hops": [{"from": "B", "to": "B", "in which": "the guest moves 1.73 Å", "top, eV": 0.61}]}, "run_times": ["r²SCAN relaxation of the perfect supercell, in our DFT code (192 atoms): 76 s on 16 vCPUs (AMD EPYC).", "r²SCAN single points at the full cutoff, on the fine mesh with a search for lower electronic states, and on the coarse mesh, in our DFT code (192 atoms): 831 s on 16 vCPUs (Intel Xeon).", "single points in PBEsol, RPBE, optB86b-vdW, in our DFT code (192 atoms): 170 s on 8 vCPUs (AMD EPYC).", "relaxations of a reference crystal or molecule in each functional, in our DFT code, 8 runs (2 to 36 atoms): 6 to 49 s each on 8 vCPUs (AMD EPYC).", "a search for forms and paths with the learned potential PET-OMat-S 1.0, which only proposes structures (193 atoms): 962 s on 8 vCPUs (AMD EPYC).", "a stretch of the search for the lowest path, which is many r²SCAN relaxations and elastic bands, in our DFT code (193 atoms): 256 s on one H100.", "r²SCAN single points at the full cutoff, on the fine mesh with a search for lower electronic states, and on the coarse mesh, in our DFT code, 4 runs (193 atoms): 30 to 45 s each on one H100.", "single points in PBEsol, RPBE, optB86b-vdW, in our DFT code (193 atoms): 23 s on one H100."]}